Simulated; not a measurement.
{"formula": "Ba2LaAu6", "space_group": "P6/mmm", "property": "plasma frequency and Fermi velocity", "method": {"name": "r²SCAN", "program": "The DFT code and BoltzTraP2 26.3.1", "known_error": "In our tests on 28 metals, its plasma frequencies missed the measured ones by 13% in the median and were mostly too high, most of all in the magnets Fe and FeSn, at 1.7 and 2.6 times the measured."}, "notes": ["BoltzTraP2 interpolated the bands from 3264 irreducible k-points. The sums over the Fermi surface are at 300 K, without spin–orbit coupling. The plasma frequency is Drude's, unscreened. All electrons are taken to have one mean free path λ, which isn't calculated. Correlations that make electrons heavier are left out."], "values": {"plasma_frequency_eV": 4.0, "rms_fermi_velocity_1e5_m_per_s": 5.4, "resistivity_times_mean_free_path_1e-16_ohm_m2": 18.6, "lowest_plasma_frequency_eV": 2.7, "highest_plasma_frequency_eV": 4.51, "resistivity_times_mean_free_path_along_best_axis_1e-16_ohm_m2": 15.3, "resistivity_times_mean_free_path_along_worst_axis_1e-16_ohm_m2": 32.4}, "structure": {"cell": {"a": 8.366, "c": 3.963}, "sites": [["Ba", "2c", "1/3", "2/3", 0], ["La", "1a", 0, 0, 0], ["Au", "6k", 0.3298, 0, 0.5]], "relaxed_in": "r²SCAN", "starting_structure": "a guess, made by putting other elements into a known structure and scaling its cell"}, "ground_state": {"method": "r²SCAN", "program": "dft", "energy_above_hull_meV_per_atom": 42, "magnetic_order": "none"}, "notes_on_the_results": {"notes": ["The plasma frequency is 4.51 eV in the ab plane and 2.70 along c, with a root mean square of 4.00. On their own k-mesh, these sums have 0.56 states per eV and atom at the Fermi level.", "The resistivity times λ is 15.3 × 10⁻¹⁶ Ω m² in the ab plane and 32.4 along c, with a harmonic mean of 18.6."]}, "run_times": {"this_property": ["r²SCAN single point with band energies (9 atoms, 250 k-points, bands at 49 k-points): 35 s on 4 vCPUs (Intel Xeon).", "r²SCAN single point with band energies, 14 runs (9 atoms, 250 k-points): from 9 s (bands at 90 k-points) to 33 s (bands at 816 k-points) on 16 vCPUs, summing to 4.1 min.", "BoltzTraP2, band interpolation and Boltzmann transport, 5 runs (9 atoms, 6 bands): from 7 s (49 irreducible k-points) to 28 s (1,248 irreducible k-points) on 4 vCPUs (AMD EPYC), summing to 63 s.", "BoltzTraP2, band interpolation and Boltzmann transport (9 atoms, 6 bands, 3,264 irreducible k-points): 66 s on 32 vCPUs (Intel Xeon).", "Together these used 1.8 vCPU-hours."]}}